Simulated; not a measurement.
{"property": "how strain changes a point defect's energies", "host": "germanium", "formula": "Ge", "defect": "In on a site of Ge", "symbol": "In_Ge", "method": "Plane-wave PAW DFT, in a supercell of 256 sites with one k-point away from Γ, Gaussian smearing of 0.01 eV and no symmetry, at 0 K and without vibrations, dispersion or spin–orbit coupling. Each charge starts from its own lowest site, structure and spin, which a search of many sites, rebonded shapes and random moves had found in r²SCAN and HSE06, without strain and with an older build. HSE06 relaxed the atoms to 0.005 eV/Å without strain, and to 0.01 at each strain of the series. DD-r²SCAN and r²SCAN each moved the atoms again, without strain. Each method has its own lattice and elastic constants, and its cutoff's middle is 390 eV in HSE06, 450 eV in DD-r²SCAN and 450 eV in r²SCAN. DD-r²SCAN is a dielectric-dependent global hybrid on r²SCAN, whose 5.8% of exact exchange is the inverse of r²SCAN's optical permittivity. Each relaxed cell was searched for lower electronic states. A strained one starts from the unstrained structure and magnetic order, so another form may come lower under strain. Dipoles come from the stress less the perfect supercell's, averaged over the defect's own symmetry. Charged formation energies have Kumagai and Oba's correction, with r²SCAN's static permittivity and its slope in the strain. Their dipoles take the band edge's own slope, in place of the program's estimated offset.", "known_error": "Against measurements, and as a share of their mean size, HSE06 missed the volumes of 12 dopants in Si, Ge, GaAs and diamond by 20% on average, the pressure shifts of 16 levels in Si, Ge, GaAs and InP by 19%, and the traceless dipoles of 6 defects in Si and diamond by 26%, with every clear sign right. Most of those levels' shifts are largely the band's own. No other host was checked, and so no oxide or nitride.", "definitions": "Strain and stress are positive in tension. The conventional cell's a lies along x and its b in the plane of x and y, and tensors are listed as xx, yy, zz, yz, xz and xy. The elastic dipole is minus the formation energy's slope in the strain, with the atoms' chemical potentials fixed. The relaxation volume is that energy's slope in the pressure, where 1 Å³ is 6.24 meV/GPa. It's the crystal's change of volume at a fixed number of sites. An atom's listed neighbours are only its nearest, and may leave out bonds that are over about a tenth longer. A charged defect's values depend on where its electrons go, and have the Fermi level tied to the valence band's top unless they name the conduction band. Where a strain splits either edge, dipoles and slopes take its mean, while the series takes the highest valence state and the lowest conduction one. Germanium's gap and conduction edge are taken at L, as in the real crystal, though a method can put Γ lower. Under biaxial strain the crystal is a film on the named plane with a free face, and under uniaxial stress a bar along the named direction with free sides, both by linear elasticity.", "notes": ["In this host relaxation volumes, and the slopes that follow from them, depend on the supercell's size. In r²SCAN a larger supercell changed 9 of 13 tested states' relaxation volumes in this host by 12 to 36%."], "host_crystal": {"space_group": "Fd-3m", "a_b_c_Å": {"HSE06": [5.686, 5.686, 5.686], "DD-r²SCAN": [5.667, 5.667, 5.667], "r²SCAN": [5.676, 5.676, 5.676]}, "volume_per_atom_Å3": {"HSE06": 22.98, "DD-r²SCAN": 22.75, "r²SCAN": 22.86}, "bulk_modulus_GPa": {"HSE06": 72, "DD-r²SCAN": 74, "r²SCAN": 72}, "elastic_constants_in_HSE06_GPa": {"C11": 128, "C12": 44, "C44": 68}, "band_gap_eV": {"HSE06": 0.74, "DD-r²SCAN": 0.67, "r²SCAN": 0.43}, "gap_under_pressure_meV_per_GPa": {"HSE06": 50.6, "DD-r²SCAN": 48.3, "r²SCAN": 46.5}, "dipole_to_add_per_unit_charge_for_the_conduction_band_in_HSE06_eV": [3.7, 3.7, 3.7, 0.0, 0.0, 0.0]}, "states": [{"charge": -1, "net_spin_μB": 0, "structure_in_HSE06": {"point_group_within_0.04_Å": "-43m", "in_words": "One In has 4 Ge at 2.57 Å, and lies on a site of Ge, which in the perfect crystal has 4 neighbours at a mean 2.46 Å.", "nearest_atoms_Å": ["In 0.00 0.00 0.00", "Ge 1.48 -1.48 -1.48", "Ge -1.48 1.48 -1.48", "Ge -1.48 -1.48 1.48", "Ge 1.48 1.48 1.48"]}, "Bader_charges_and_volumes_in_HSE06": "In +0.43 e and 24.2 Å³", "elastic_dipole_eV": {"HSE06": [5.2, 5.2, 5.2, 0.0, 0.0, 0.0], "DD-r²SCAN": [5.2, 5.2, 5.2, 0.0, 0.0, 0.0], "r²SCAN": [5.1, 5.1, 5.1, 0.0, 0.0, 0.0]}, "relaxation_volume_Å3": {"HSE06": 11.6, "DD-r²SCAN": 11.4, "r²SCAN": 11.4}, "relaxation_volume_with_the_Fermi_level_at_the_conduction_band_Å3": {"HSE06": 3.5, "DD-r²SCAN": 3.7, "r²SCAN": 3.9}, "slopes_of_the_formation_energy": {"meV_per_%_of_biaxial_strain": {"(0 0 1)": {"HSE06": -68, "DD-r²SCAN": -68, "r²SCAN": -66}}, "meV_per_%_of_strain_under_uniaxial_stress": {"[1 1 0]": {"HSE06": -33, "DD-r²SCAN": -34, "r²SCAN": -33}}}}], "agreement_of_the_methods": "Each of the defect's volumes and slopes has 3 methods. Of the 4 that aren't close to zero, they agree on every sign, and their range is a median 3% of the largest size.", "series_in_HSE06": {"hydrostatic_pressure": {"volume_change_%": [-1.5, 0.0, 1.5], "pressure_GPa": [1.13, 0.0, -1.04], "band_gap_eV": [0.796, 0.74, 0.686], "charge_-1": {"change_in_formation_energy_meV": [79, 0, -78], "mean_distance_from_In_to_its_4_nearest_Ge_Å": [2.553, 2.566, 2.578]}}, "biaxial_strain_on_(0 0 1)": {"strain_%": [-2.0, -1.0, 0.0, 1.0, 2.0], "stress_GPa": [-3.05, -1.47, 0.0, 1.36, 2.62], "volume_change_per_unit_strain": 1.3, "band_gap_eV": [0.715, 0.735, 0.74, 0.598, 0.45], "rise_of_the_valence_top_beyond_its_mean_slope_meV": [101, 48, 0, 91, 179], "what_spin–orbit_coupling_would_add_to_that_rise_meV": [1, 0, 0, -35, -54], "charge_-1": {"change_in_formation_energy_meV": [34, 20, 0, -159, -316], "mean_distance_from_In_to_its_4_nearest_Ge_Å": [2.546, 2.556, 2.566, 2.576, 2.587]}}, "uniaxial_stress_along_[1 1 0]": {"strain_%": [-1.0, 0.0, 1.0], "stress_GPa": [-1.42, 0.0, 1.35], "volume_change_per_unit_strain": 0.64, "band_gap_eV": [0.639, 0.74, 0.616], "rise_of_the_valence_top_beyond_its_mean_slope_meV": [68, 0, 44], "what_spin–orbit_coupling_would_add_to_that_rise_meV": [-27, 0, -12], "charge_-1": {"change_in_formation_energy_meV": [-35, 0, -77], "mean_distance_from_In_to_its_4_nearest_Ge_Å": [2.561, 2.566, 2.571]}}}, "run_times": ["HSE06 relaxation and search for lower states of the perfect supercell, in the DFT code (256 atoms): 84 s on one H200.", "HSE06 relaxation and search for lower states, in the DFT code (256 atoms): 81 s on one H200.", "HSE06 relaxations and searches for lower states under strain of the perfect supercell, in the DFT code, 3 runs (256 atoms): 146 to 266 s each on one H200.", "HSE06 relaxations and searches for lower states under strain, in the DFT code (256 atoms): 604 s on one H200.", "DD-r²SCAN relaxation and search for lower states of the perfect supercell, in the DFT code (256 atoms): 108 s on one H200.", "DD-r²SCAN relaxation and search for lower states, in the DFT code (256 atoms): 98 s on one H200.", "r²SCAN relaxation and search for lower states of the perfect supercell, in the DFT code (256 atoms): 252 s on 32 vCPUs (AMD EPYC).", "r²SCAN relaxation and search for lower states, in the DFT code (256 atoms): 310 s on 32 vCPUs (Intel Xeon)."]}